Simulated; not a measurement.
{"series": "Ordered monolayers: R = undecyl; bare Ni(111); 5.50 molecules per nm²", "what_changes": "the head", "about": "These values are gathered from the members' own records, and the series may have further members that aren't given here. A pair of members is compared in the methods that have both. The methods disagree on it if two put it in opposite orders, each by more than any stated margin, and it's otherwise too close to tell if one is within that margin. Signs are counted likewise. A percentage is null where the mean size is within the margin. Agreement between methods doesn't show that they're right.", "quantities": [{"quantity": "the energy of the equation, per molecule, in eV", "methods_and_checks": ["Plane-wave PAW DFT in VASP 6.6.1, at 0 K with no vibrations. rev-vdW-DF2 relaxed the structures, and r²SCAN+rVV10, optB88-vdW and BEEF-vdW are single points on those. These calculations missed our marks against measured monolayers, as their changes of work function are off by 69 to 87%, mostly too negative, and their energies are unchecked. A second, harder search of 55 random layers found a packing over 0.1 eV lower for 3 of them, by up to 0.3 eV (16%). It moved their changes of work function, which depend strongly on the packing, by about 0.14 eV (12%) on average, and by up to 1.6 eV."], "members": [{"member": "R–COOH → RCOO* + ½ H₂", "rev-vdW-DF2": -1.66, "r²SCAN+rVV10": -2.02, "optB88-vdW": -2.18, "BEEF-vdW": -1.12}, {"member": "R–SH → RS* + ½ H₂", "rev-vdW-DF2": -2.51, "r²SCAN+rVV10": -2.66, "optB88-vdW": -2.85, "BEEF-vdW": -1.86}], "agreement": {"margin": 0.1, "all methods": {"on_each_member's_sign": {"agree": 2, "disagree": 0}, "on_each_pair's_order": {"agree": 1, "disagree": 0}}, "r²SCAN+rVV10 against rev-vdW-DF2": {"on_each_member's_sign": {"agree": 2, "disagree": 0}, "on_each_pair's_order": {"agree": 1, "disagree": 0}, "mean_difference": -0.255, "mean_absolute_difference_as_percent_of_the_mean_size": 12.2, "mean_absolute_difference_in_changes_between_members_as_percent_of_their_mean_size": 24.7}, "optB88-vdW against rev-vdW-DF2": {"on_each_member's_sign": {"agree": 2, "disagree": 0}, "on_each_pair's_order": {"agree": 1, "disagree": 0}, "mean_difference": -0.43, "mean_absolute_difference_as_percent_of_the_mean_size": 20.6, "mean_absolute_difference_in_changes_between_members_as_percent_of_their_mean_size": 21.2}, "BEEF-vdW against rev-vdW-DF2": {"on_each_member's_sign": {"agree": 2, "disagree": 0}, "on_each_pair's_order": {"agree": 1, "disagree": 0}, "mean_difference": 0.595, "mean_absolute_difference_as_percent_of_the_mean_size": 28.5, "mean_absolute_difference_in_changes_between_members_as_percent_of_their_mean_size": 12.9}}}, {"quantity": "the change of work function, in eV", "methods_and_checks": ["Plane-wave PAW DFT in VASP 6.6.1, at 0 K with no vibrations. rev-vdW-DF2 relaxed the structures, and r²SCAN+rVV10, optB88-vdW and BEEF-vdW are single points on those. These calculations missed our marks against measured monolayers, as their changes of work function are off by 69 to 87%, mostly too negative, and their energies are unchecked. A second, harder search of 55 random layers found a packing over 0.1 eV lower for 3 of them, by up to 0.3 eV (16%). It moved their changes of work function, which depend strongly on the packing, by about 0.14 eV (12%) on average, and by up to 1.6 eV."], "members": [{"member": "R–COOH → RCOO* + ½ H₂", "rev-vdW-DF2": -1.51, "r²SCAN+rVV10": -1.34, "optB88-vdW": -1.44, "BEEF-vdW": -1.3}, {"member": "R–SH → RS* + ½ H₂", "rev-vdW-DF2": -1.9, "r²SCAN+rVV10": -1.73, "optB88-vdW": -1.84, "BEEF-vdW": -1.7}], "agreement": {"margin": 0.3, "all methods": {"on_each_member's_sign": {"agree": 2, "disagree": 0}, "on_each_pair's_order": {"agree": 1, "disagree": 0}}, "r²SCAN+rVV10 against rev-vdW-DF2": {"on_each_member's_sign": {"agree": 2, "disagree": 0}, "on_each_pair's_order": {"agree": 1, "disagree": 0}, "mean_difference": 0.17, "mean_absolute_difference_as_percent_of_the_mean_size": 10.0, "mean_absolute_difference_in_changes_between_members_as_percent_of_their_mean_size": 0.0}, "optB88-vdW against rev-vdW-DF2": {"on_each_member's_sign": {"agree": 2, "disagree": 0}, "on_each_pair's_order": {"agree": 1, "disagree": 0}, "mean_difference": 0.065, "mean_absolute_difference_as_percent_of_the_mean_size": 3.8, "mean_absolute_difference_in_changes_between_members_as_percent_of_their_mean_size": 2.6}, "BEEF-vdW against rev-vdW-DF2": {"on_each_member's_sign": {"agree": 2, "disagree": 0}, "on_each_pair's_order": {"agree": 1, "disagree": 0}, "mean_difference": 0.205, "mean_absolute_difference_as_percent_of_the_mean_size": 12.0, "mean_absolute_difference_in_changes_between_members_as_percent_of_their_mean_size": 2.6}}}]}